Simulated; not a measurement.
{"formula": "Mn3Ni2", "space_group": "P4/mmm", "property": "orbital make-up of the electronic states", "method": {"name": "r²SCAN, with Löwdin's projections of the states", "program": "our DFT code", "known_error": "In our tests on 61 crystals, our DFT code and VASP agreed within 0.05 eV on a centre and 1 point on a share nine times in ten, but another choice of orbitals often changes a share by 10 to 60% of itself, and typically moves a centre by 0.1 eV, or by 0.3 for an early metal's d and 0.7 for a metal's p."}, "notes": ["Our DFT code projects the states on free atoms' orbitals, made orthogonal by Löwdin's method, and our own script averages over energy, so counts and shares are approximate.", "A shell's centre is the mean energy of the middle 80% of its filled states, over all its element's atoms, and its marks are the means around their 10% and 90% points. Its count includes its share of the bonds, so a formally empty shell has one too.", "Energies are from the Fermi level, and states are counted down to −12 eV. A shell may have gaps between its marks, so its centre is a mean and needn't be a level. Weight in a distant band can pull a mark far out, and the centre too.", "Densities of states are of both spins, and are converged to about 5%, except beside narrow peaks and in dips. Those at the Fermi level are averaged over about 0.1 eV, so beside a steep edge they take in its tail.", "The rest of the states lies in shells that aren't named, such as most elements' outer s, or in no orbital, as between the atoms. Most metals' empty p shells aren't projected on, so their neighbours' counts and shares take in part of that weight.", "The remaining notes are on the crystal's structure and ground state.", "r²SCAN can give a metal moments that are too large, or that the real one lacks, and can choose the wrong order.", "r²SCAN's large moments on Mn made several metals' volumes over 5% too large in our tests."], "values": {"filled_shells": {"Mn 3d": {"electrons_per_atom": 5.6, "centre_eV": -3.23, "lower_mark_eV": -4.9, "upper_mark_eV": -1.6}, "Ni 3d": {"electrons_per_atom": 8.8, "centre_eV": -2.89, "lower_mark_eV": -4.6, "upper_mark_eV": -1.8}}, "states_at_the_fermi_level_per_eV_per_atom": 0.39, "mean_states_per_eV_per_atom_in_ranges_from_the_fermi_level": {"−1.5 to 0 eV": 0.39, "−0.3 to 0 eV": 0.3, "0 to 0.3 eV": 0.65, "0 to 1.5 eV": 0.93}, "shares_at_the_fermi_level_percent": {"Ni 3d": 37, "Mn 3d": 34, "the rest": 29}, "states_at_the_fermi_level_per_eV_per_atom_of_its_element": {"Mn 3d": 0.22, "Ni 3d": 0.36}}, "structure": {"cell": {"a": 2.894, "c": 15.382}, "sites": [["Mn", "1a", 0, 0, 0], ["Mn", "1d", 0.5, 0.5, 0.5], ["Mn", "2g", 0, 0, 0.1921], ["Mn", "2g", 0, 0, 0.3862], ["Ni", "2h", 0.5, 0.5, 0.0957], ["Ni", "2h", 0.5, 0.5, 0.2881]], "relaxed_in": "r²SCAN", "starting_structure": "a guess, made by putting other elements into another crystal's structure, and relaxing or resizing it with learned potentials"}, "ground_state": {"method": "r²SCAN", "program": "our DFT code", "energy_above_hull_meV_per_atom": 0, "magnetic_order": "ferrimagnetic"}, "notes_on_the_results": {"notes": ["Within 1.5 eV of the Fermi level the density of states, per eV and atom and averaged over about 0.1 eV, is highest (1.19) at +1.45 eV. Within 1.5 eV of the Fermi level it is lowest (0.25) at −1.05 eV."]}, "run_times": {"this_property": ["Our DFT code, r²SCAN single point with density of states (10 atoms, 432 k-points, 2,645-point k-mesh for the density of states, spin-polarised): 31 s on 16 vCPUs (AMD EPYC)."]}}